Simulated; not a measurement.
{"series": "Pairs of Mg on a site of In with a defect on a site of P in zinc-blende InP, at the charge 0", "what_changes": "the partner", "about": "These values are gathered from the members' own records, and the series may have further members that aren't given here. A pair of members is compared in the methods that have both. The methods disagree on it if two put it in opposite orders, each by more than any stated margin, and it's otherwise too close to tell if one is within that margin. Signs are counted likewise. A percentage is null where the mean size is within the margin. Agreement between methods doesn't show that they're right.", "quantities": [{"quantity": "the relaxation volume, in Å³", "methods_and_checks": ["Plane-wave PAW DFT, from supercells' stresses, with each method on its own lattice. Against measurements, and as a share of their mean size, HSE06 missed the volumes of 12 dopants in Si, Ge, GaAs and diamond by 20% on average, the pressure shifts of 16 levels in Si, Ge, GaAs and InP by 19%, and the traceless dipoles of 6 defects in Si and diamond by 26%, with every clear sign right. Most of those levels' shifts are largely the band's own. No other host was checked, and so no oxide or nitride."], "members": [{"member": "O on a site of P", "HSE06": -26.5, "DD-r²SCAN": -26.5, "r²SCAN": -26.7}, {"member": "S on a site of P", "HSE06": -2.6, "DD-r²SCAN": -2.6, "r²SCAN": -2.8}, {"member": "Se on a site of P", "HSE06": 3.7, "DD-r²SCAN": 3.6, "r²SCAN": 3.5}, {"member": "a vacancy of P", "HSE06": -12.1, "DD-r²SCAN": -12.7, "r²SCAN": -13.1}], "agreement": {"margin": 0.7, "all methods": {"on_each_member's_sign": {"agree": 4, "disagree": 0}, "on_each_pair's_order": {"agree": 6, "disagree": 0}}, "DD-r²SCAN against HSE06": {"on_each_member's_sign": {"agree": 4, "disagree": 0}, "on_each_pair's_order": {"agree": 6, "disagree": 0}, "mean_difference": -0.175, "mean_absolute_difference_as_percent_of_the_mean_size": 1.6, "mean_absolute_difference_in_changes_between_members_as_percent_of_their_mean_size": 1.9}, "r²SCAN against HSE06": {"on_each_member's_sign": {"agree": 4, "disagree": 0}, "on_each_pair's_order": {"agree": 6, "disagree": 0}, "mean_difference": -0.4, "mean_absolute_difference_as_percent_of_the_mean_size": 3.6, "mean_absolute_difference_in_changes_between_members_as_percent_of_their_mean_size": 2.4}}}]}